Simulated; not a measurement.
{"material": "P3₂21 SiO₂(10-10) on Pm-3m Sr₃BiN(110)", "family": "junctions of semiconductors and insulators", "design": {"substrate": "Sr3BiN", "film": "SiO2", "fit": 1}, "method": "One abrupt interface between two stoichiometric slabs in vacuum, at 0 K, with the film strained to the substrate. Indices are on the axes of each space group's standard setting. Each crystal was relaxed beforehand in r²SCAN+rVV10 in VASP. The learned potential PET-MAD ranked its faces and endings, and with D3 chose the arrangement, and but for magnetic metals and some other magnets set the film's thinning and inner displacements and each slab's far face, which DFT holds as they are. r²SCAN+rVV10 in our DFT code (PAW, 480 eV, dipole correction) relaxed up to 6 Å on each side of the interface, and the same atoms of each slab alone, for up to three pairs of endings. The values are those of the pair with the highest work of separation less the cost of its two cuts, which is the potential's less what the bare slabs gain in DFT. Band edges are those of the unstrained bulk crystals in HSE06, plus any spin–orbit shift, lined up by the atoms' potentials in each slab's middle, and followed to the interface along any field there. The spin–orbit shifts of Sr₃BiN are HSE06's own, on that build. They're how far the whole zone's edges move, against the mean potential, when the coupling is turned on.", "check_against_measurements": {"summary": "The valence offsets were compared with published measurements on 103 pairs, whatever face was measured, and the conduction offsets on 40, many of them derived from measured gaps. They were 0.91 and 0.93 eV off (root mean square). Half of the valence offsets were within 0.38 eV, but 19 missed by over 1 eV, and the worst by 3.9 eV. Sorted afterwards, those with a face that is said to be made neutral by a partly filled plane, or with a warning of a field, did no better than predicting no change, and those with a gap of over 6 eV were about 1.2 eV off. The work and the dipole are unchecked. About a fifth of the library was added after this comparison: most of its magnets, ordered alloys and semimetals, every crystal of over 24 atoms, and those with Pr, Nd or a noble gas.", "properties": {"valence offset": {"bar": "missed, with a mean error in a change of 0.92 eV, against a bar of 0.35 and 1.76 for predicting no change", "least_change_taken_as_resolved": "0.95 eV"}, "conduction offset": {"bar": "missed, with a mean error in a change of 0.70 eV, against a bar of 0.35 and 1.42 for predicting no change", "least_change_taken_as_resolved": "0.95 eV"}}}, "warnings": ["Nothing tests how far the two crystals would react in time, or whether this interface could be grown. Other faces, endings or oxygen contents can give very different values."], "caution": "Some of these results are doubtful; see the notes after them.", "substrate": {"formula": "Sr3BiN", "space_group": "Pm-3m", "lattice_lengths_A": [5.209, 5.209, 5.209], "face": "(110)", "cells_in_the_ending": 1, "outer_planes_before_relaxing": "Sr, SrBiN at 1.8 Å (the cut goes through a plane of Sr₂, and leaves it partly filled, with Sr)", "on_the_relaxed_bare_face": "each element's outermost atom lies at a depth of 0.0 Å for Sr, 1.4 Å for N and 1.5 Å for Bi", "hse06_gap_eV": 0.58, "r2scan_rvv10_gap_without_spin_orbit_coupling_eV": 0.55, "spin_orbit_coupling_included": true, "bare_ionisation_energy_eV": 1.75, "bare_electron_affinity_eV": 1.17}, "film": {"formula": "SiO2", "space_group": "P3_221", "lattice_lengths_A": [4.874, 4.874, 5.383], "face": "(10-10)", "cells_in_the_ending": 1, "outer_planes_before_relaxing": "O, Si at 0.6 Å, O at 1.1 Å, O at 1.7 Å", "on_the_relaxed_bare_face": "each element's outermost atom lies at a depth of 0.0 Å for O and 1.4 Å for Si", "note": "The lattice lengths are the unstrained crystal's, and the bare levels the strained film's.", "hse06_gap_eV": 7.86, "r2scan_rvv10_gap_without_spin_orbit_coupling_eV": 6.59, "spin_orbit_coupling_included": false, "bare_ionisation_energy_eV": 11.58, "bare_electron_affinity_eV": 3.72}, "fit": "3 cells of SiO₂(10-10) on 2 of Sr₃BiN(110), with [0001] along [001], in 76.7 Å² and 195 atoms; the film is strained by +0.8% and −3.2% in the plane and +1.0% along its normal", "values": {"valence_offset_eV": -4.98, "conduction_offset_eV": 2.31, "work_of_separation_J_per_m2": null, "shortest_distance_across_A": 1.67, "interface_dipole_eV": 4.86, "alignment": "straddling (type I), with the lower conduction edge in Sr₃BiN and the higher valence edge in Sr₃BiN"}, "standard_errors": {}, "definitions": {"valence_offset_eV": "The film's valence edge less the substrate's.", "conduction_offset_eV": "The film's conduction edge less the substrate's.", "work_of_separation_J_per_m2": "The energy to part the interface into two relaxed slabs, with the film still strained.", "shortest_distance_across_A": "The shortest distance between an atom of the substrate and one of the film.", "interface_dipole_eV": "How far joining raises the film's levels against the substrate's, from where a common vacuum level puts them."}, "search": ["Sr₃BiN ends, before relaxing and in one cell of its face, in Sr, SrBiN at 1.8 Å (the cut goes through a plane of Sr₂, and leaves it partly filled, with Sr)", "SiO₂ ends, before relaxing and in one cell of its face, in O, Si at 0.6 Å, O at 1.1 Å, O at 1.7 Å", "SiO₂ is chiral, and the search may have laid it in either hand"], "other_endings": null, "bonding": "shortest distance across 1.67 Å (Si–N, the film's atom first); contacts within 1.17 times their covalent radii and 0.7 Å of both atoms' shortest: Si–N 1.3 per nm² at 1.67 Å, O–Sr 16.9 per nm² at 2.30–2.90 Å, Si–Bi 2.6 per nm² at 2.66–2.72 Å, Si–Sr 1.3 per nm² at 3.24 Å", "structure": {"cell_A": [[5.209, 0.0, 0.0], [0.0, 14.734, 0.0], [0.0, 0.0, 56.0]], "symbols": "Sr Sr Bi N Sr Sr Sr Bi N Sr Sr Sr Bi N Sr Sr Sr Bi N Sr Sr Sr Bi N Sr Sr Sr Bi N Sr Sr Sr Bi N Sr Sr Sr Bi N Sr Sr Sr Bi N Sr Sr Sr Bi N Sr Sr Sr Bi N Sr Sr Sr Bi N Sr O O Si Si O O O Si O O O Si Si O O O Si O O O Si Si O O O Si O O O Si Si O O O Si O O O Si Si O O O Si O O O Si Si O O O Si O O O Si Si O O O Si O O O Si Si O O O Si O O O Si Si O O O Si O O O Si Si O O O Si O O O Si Si O O O Si O O O Si Si O O O Si O O O Si Si O O O Si O O O Si Si O O O Si O O O Si Si O O O Si O", "substrate_atoms": 60, "positions_from_the_learned_potential_A": [[2.6, 2.09, 6.93], [0.0, 14.51, 8.25], [0.0, 3.57, 8.46], [2.6, 0.22, 8.32], [2.61, 5.4, 9.99], [2.61, 1.71, 10.33], [0.0, 3.68, 12.01], [0.0, 0.0, 12.01], [2.6, 3.68, 12.01], [2.6, 1.84, 13.85], [2.6, 5.53, 13.85], [0.0, 0.0, 15.7], [0.0, 3.68, 15.7], [2.6, 0.0, 15.7], [2.6, 5.53, 17.54], [2.6, 1.84, 17.54], [0.0, 3.68, 19.38], [0.0, 0.0, 19.38], [2.6, 3.68, 19.38], [2.6, 1.84, 21.22], [2.6, 5.53, 21.22], [0.08, 14.71, 23.08], [0.05, 3.73, 22.83], [2.66, 14.63, 23.08], [2.69, 5.47, 24.68], [3.08, 1.91, 24.85], [0.21, 3.63, 26.41], [0.89, 0.48, 26.52], [2.77, 3.81, 26.34], [2.78, 4.93, 28.42], [2.6, 9.46, 6.93], [0.0, 7.15, 8.25], [0.0, 10.94, 8.46], [2.6, 7.58, 8.32], [2.61, 12.76, 9.99], [2.61, 9.08, 10.33], [0.0, 11.05, 12.01], [0.0, 7.37, 12.01], [2.6, 11.05, 12.01], [2.6, 9.21, 13.85], [2.6, 12.89, 13.85], [0.0, 7.37, 15.7], [0.0, 11.05, 15.7], [2.6, 7.37, 15.7], [2.6, 12.89, 17.54], [2.6, 9.21, 17.54], [0.0, 11.05, 19.38], [0.0, 7.37, 19.38], [2.6, 11.05, 19.38], [2.6, 9.21, 21.22], [2.6, 12.89, 21.22], [5.16, 7.45, 22.98], [5.09, 11.03, 23.19], [2.55, 7.48, 23.02], [2.48, 12.76, 25.0], [2.31, 9.15, 24.97], [4.26, 9.93, 27.93], [0.13, 6.98, 26.46], [2.08, 10.91, 27.38], [3.81, 14.14, 28.45], [1.45, 12.98, 49.07], [3.7, 11.27, 48.95], [4.5, 10.17, 48.16], [2.73, 12.53, 48.35], [3.92, 8.74, 48.09], [0.44, 10.45, 47.14], [2.52, 11.99, 46.78], [1.24, 11.38, 46.06], [0.17, 12.44, 45.49], [1.77, 10.45, 44.85], [4.16, 9.51, 44.35], [4.74, 12.94, 44.1], [2.99, 10.48, 43.78], [3.56, 11.97, 43.56], [0.7, 12.95, 42.99], [2.43, 9.92, 42.38], [1.26, 13.89, 41.81], [0.08, 9.93, 41.24], [1.82, 12.95, 40.63], [4.17, 11.97, 40.06], [4.73, 10.48, 39.84], [2.99, 12.94, 39.52], [3.56, 9.52, 39.3], [0.7, 10.49, 38.73], [2.43, 12.38, 38.11], [1.26, 11.43, 37.55], [0.08, 12.38, 36.98], [1.82, 10.5, 36.36], [4.17, 9.51, 35.8], [4.73, 12.94, 35.58], [2.99, 10.48, 35.26], [3.56, 11.97, 35.03], [0.7, 12.95, 34.47], [2.48, 9.87, 33.86], [1.39, 13.78, 33.31], [0.19, 9.91, 32.62], [1.99, 12.65, 32.31], [4.41, 11.99, 31.4], [4.87, 10.44, 31.21], [3.04, 12.76, 31.11], [3.5, 9.64, 30.86], [0.72, 10.39, 29.94], [2.39, 12.39, 29.7], [1.35, 11.48, 28.76], [5.19, 12.32, 28.44], [1.45, 8.07, 49.07], [3.7, 6.35, 48.95], [4.5, 5.26, 48.16], [2.73, 7.62, 48.35], [3.92, 3.83, 48.09], [0.44, 5.54, 47.14], [2.52, 7.08, 46.78], [1.24, 6.46, 46.06], [0.17, 7.53, 45.49], [1.77, 5.54, 44.85], [4.16, 4.6, 44.35], [4.74, 8.03, 44.1], [2.99, 5.57, 43.78], [3.56, 7.06, 43.56], [0.7, 8.04, 42.99], [2.43, 5.01, 42.38], [1.26, 8.97, 41.81], [0.08, 5.01, 41.24], [1.82, 8.04, 40.63], [4.17, 7.06, 40.06], [4.73, 5.57, 39.84], [2.99, 8.02, 39.52], [3.56, 4.6, 39.3], [0.7, 5.58, 38.73], [2.43, 7.47, 38.11], [1.26, 6.52, 37.55], [0.08, 7.47, 36.98], [1.82, 5.58, 36.36], [4.17, 4.6, 35.8], [4.73, 8.02, 35.58], [2.99, 5.57, 35.26], [3.56, 7.06, 35.03], [0.7, 8.04, 34.47], [2.45, 4.98, 33.83], [1.33, 8.91, 33.25], [0.17, 4.96, 32.57], [1.83, 8.08, 31.99], [3.9, 6.87, 31.61], [4.63, 5.5, 31.29], [3.06, 8.07, 30.8], [3.5, 4.39, 30.8], [0.35, 5.67, 29.94], [2.05, 7.57, 29.53], [0.52, 7.1, 29.16], [4.43, 7.98, 29.48], [1.45, 3.16, 49.07], [3.7, 1.44, 48.95], [4.5, 0.35, 48.16], [2.73, 2.71, 48.35], [3.92, 13.65, 48.09], [0.44, 0.63, 47.14], [2.52, 2.17, 46.78], [1.24, 1.55, 46.06], [0.17, 2.62, 45.49], [1.77, 0.63, 44.85], [4.16, 14.42, 44.35], [4.74, 3.12, 44.1], [2.99, 0.66, 43.78], [3.56, 2.15, 43.56], [0.7, 3.13, 42.99], [2.43, 0.1, 42.38], [1.26, 4.06, 41.81], [0.08, 0.1, 41.24], [1.82, 3.13, 40.63], [4.17, 2.15, 40.06], [4.73, 0.66, 39.84], [2.99, 3.11, 39.52], [3.56, 14.43, 39.3], [0.7, 0.67, 38.73], [2.43, 2.56, 38.11], [1.26, 1.61, 37.55], [0.08, 2.56, 36.98], [1.82, 0.67, 36.36], [4.17, 14.42, 35.8], [4.73, 3.11, 35.58], [2.99, 0.66, 35.26], [3.56, 2.15, 35.03], [0.7, 3.13, 34.47], [2.52, 0.06, 33.84], [1.28, 4.02, 33.28], [0.34, 14.72, 32.56], [1.75, 2.97, 32.13], [4.19, 2.05, 31.73], [4.73, 0.6, 31.37], [2.97, 2.88, 31.1], [3.49, 14.35, 30.94], [0.35, 0.71, 29.97], [2.51, 2.18, 29.69], [1.06, 1.82, 28.93], [0.28, 3.18, 28.78]], "relaxed_positions_A": [[2.6, 2.09, 6.93], [0.0, 14.51, 8.25], [0.0, 3.57, 8.46], [2.6, 0.22, 8.32], [2.61, 5.4, 9.99], [2.61, 1.71, 10.33], [0.0, 3.68, 12.01], [0.0, 0.0, 12.01], [2.6, 3.68, 12.01], [2.6, 1.84, 13.85], [2.6, 5.53, 13.85], [0.0, 0.0, 15.7], [0.0, 3.68, 15.7], [2.6, 0.0, 15.7], [2.6, 5.53, 17.54], [2.6, 1.84, 17.54], [0.0, 3.68, 19.38], [0.0, 0.0, 19.38], [2.6, 3.68, 19.38], [2.6, 1.84, 21.22], [2.6, 5.53, 21.22], [0.07, 14.7, 23.04], [0.07, 3.71, 22.87], [2.67, 14.6, 23.14], [2.66, 5.57, 24.79], [2.91, 1.93, 24.77], [0.12, 3.62, 26.38], [0.87, 0.36, 26.6], [2.74, 3.77, 26.33], [2.65, 4.76, 28.44], [2.6, 9.46, 6.93], [0.0, 7.15, 8.25], [0.0, 10.94, 8.46], [2.6, 7.58, 8.32], [2.61, 12.76, 9.99], [2.61, 9.08, 10.33], [0.0, 11.05, 12.01], [0.0, 7.37, 12.01], [2.6, 11.05, 12.01], [2.6, 9.21, 13.85], [2.6, 12.89, 13.85], [0.0, 7.37, 15.7], [0.0, 11.05, 15.7], [2.6, 7.37, 15.7], [2.6, 12.89, 17.54], [2.6, 9.21, 17.54], [0.0, 11.05, 19.38], [0.0, 7.37, 19.38], [2.6, 11.05, 19.38], [2.6, 9.21, 21.22], [2.6, 12.89, 21.22], [5.17, 7.48, 23.03], [5.16, 11.08, 23.12], [2.55, 7.5, 23.1], [2.56, 12.78, 24.91], [2.2, 9.24, 25.2], [4.06, 9.91, 28.17], [0.04, 7.01, 26.61], [1.93, 10.78, 27.36], [3.67, 14.07, 28.37], [1.48, 12.87, 49.05], [3.73, 11.15, 48.93], [4.52, 10.05, 48.14], [2.75, 12.42, 48.33], [3.94, 8.62, 48.07], [0.46, 10.33, 47.12], [2.55, 11.88, 46.76], [1.26, 11.26, 46.04], [0.19, 12.33, 45.48], [1.8, 10.34, 44.83], [4.18, 9.4, 44.33], [4.77, 12.83, 44.08], [3.02, 10.37, 43.76], [3.58, 11.86, 43.54], [0.72, 12.84, 42.97], [2.46, 9.81, 42.36], [1.28, 13.77, 41.79], [0.11, 9.81, 41.22], [1.84, 12.84, 40.61], [4.19, 11.86, 40.04], [4.76, 10.37, 39.82], [3.02, 12.82, 39.5], [3.58, 9.4, 39.28], [0.72, 10.38, 38.71], [2.46, 12.27, 38.1], [1.28, 11.32, 37.53], [0.11, 12.27, 36.96], [1.84, 10.38, 36.35], [4.19, 9.4, 35.78], [4.76, 12.82, 35.56], [3.02, 10.37, 35.24], [3.58, 11.86, 35.01], [0.72, 12.84, 34.45], [2.47, 9.8, 33.85], [1.36, 13.7, 33.28], [0.16, 9.86, 32.67], [1.95, 12.62, 32.25], [4.37, 11.95, 31.48], [4.85, 10.41, 31.25], [3.02, 12.71, 31.08], [3.45, 9.64, 30.89], [0.7, 10.39, 30.0], [2.34, 12.38, 29.65], [1.23, 11.46, 28.72], [5.04, 12.23, 28.51], [1.48, 7.96, 49.05], [3.73, 6.24, 48.93], [4.52, 5.14, 48.14], [2.75, 7.5, 48.33], [3.94, 3.71, 48.07], [0.46, 5.42, 47.12], [2.55, 6.97, 46.76], [1.26, 6.35, 46.04], [0.19, 7.42, 45.48], [1.8, 5.43, 44.83], [4.18, 4.49, 44.33], [4.77, 7.92, 44.08], [3.02, 5.46, 43.76], [3.58, 6.95, 43.54], [0.72, 7.93, 42.97], [2.46, 4.9, 42.36], [1.28, 8.86, 41.79], [0.11, 4.9, 41.22], [1.84, 7.93, 40.61], [4.19, 6.94, 40.04], [4.76, 5.45, 39.82], [3.02, 7.91, 39.5], [3.58, 4.49, 39.28], [0.72, 5.47, 38.71], [2.46, 7.36, 38.1], [1.28, 6.41, 37.53], [0.11, 7.36, 36.96], [1.84, 5.47, 36.35], [4.19, 4.49, 35.78], [4.76, 7.91, 35.56], [3.02, 5.46, 35.24], [3.58, 6.95, 35.01], [0.72, 7.93, 34.45], [2.47, 4.86, 33.83], [1.31, 8.85, 33.23], [0.12, 4.9, 32.67], [1.83, 8.02, 31.97], [3.82, 6.75, 31.65], [4.64, 5.44, 31.32], [3.09, 8.0, 30.82], [3.59, 4.3, 30.76], [0.48, 5.69, 30.09], [2.11, 7.6, 29.5], [0.57, 7.12, 29.21], [4.52, 7.97, 29.67], [1.48, 3.05, 49.05], [3.73, 1.33, 48.93], [4.52, 0.23, 48.14], [2.75, 2.59, 48.33], [3.94, 13.54, 48.07], [0.46, 0.51, 47.12], [2.55, 2.06, 46.76], [1.26, 1.44, 46.04], [0.19, 2.5, 45.48], [1.8, 0.52, 44.83], [4.18, 14.31, 44.33], [4.77, 3.0, 44.08], [3.02, 0.54, 43.76], [3.58, 2.03, 43.54], [0.72, 3.01, 42.97], [2.46, -0.01, 42.36], [1.28, 3.95, 41.79], [0.11, -0.01, 41.22], [1.84, 3.02, 40.61], [4.19, 2.03, 40.04], [4.76, 0.54, 39.82], [3.02, 3.0, 39.5], [3.58, 14.31, 39.28], [0.72, 0.56, 38.71], [2.46, 2.44, 38.1], [1.28, 1.49, 37.53], [0.11, 2.45, 36.96], [1.84, 0.56, 36.35], [4.19, 14.31, 35.78], [4.76, 3.0, 35.56], [3.02, 0.54, 35.24], [3.58, 2.03, 35.01], [0.72, 3.01, 34.45], [2.5, -0.03, 33.83], [1.27, 3.95, 33.26], [0.28, 14.64, 32.56], [1.74, 2.97, 32.06], [4.11, 1.94, 31.8], [4.7, 0.52, 31.33], [2.98, 2.82, 31.07], [3.47, 14.28, 30.88], [0.33, 0.72, 29.96], [2.53, 2.13, 29.65], [1.04, 1.8, 28.9], [0.35, 3.22, 28.74]], "largest_force_eV_per_A": 0.074}, "notes_on_the_results": {"warnings": ["Sr₃BiN's bare levels, and so the dipole, are those of its partly filled plane, and may be far from a real surface's. So may the line-up, where the crystals hardly bond.", "The joined cell has rearranged, moving an atom of Sr in Sr₃BiN by 2.2 Å and an atom of O in SiO₂ by 1.6 Å, and another search could end elsewhere.", "The crystals have begun to react or mix, and the values include that. These atoms have lost at least half of their shortest bonds to their own crystal, and are bonded to the other: 1 Sr of Sr₃BiN (from N to O).", "Alone, the slab of SiO₂ has rearranged, moving an atom of Si by 1.7 Å. Its bare levels are that slab's, and the work is measured against it.", "The comparison with measurements had no search of the whole zone, and took every spin–orbit shift from r²SCAN, so it doesn't test how the edges of Sr₃BiN are found here."], "why_null": "Values of work_of_separation_J_per_m2 and other_endings that aren't known to be sound are left out."}, "run_times": ["structure search with the learned potential PET-MAD and D3 (195 atoms): 543 s on 16 vCPUs (Intel Xeon).", "r²SCAN+rVV10 potentials and edges of a bulk crystal in our DFT code, 2 runs (5 to 9 atoms): 5 to 8 s each on 16 vCPUs (AMD EPYC).", "HSE06 band edges of a bulk crystal in our DFT code, 2 runs (5 to 9 atoms): 6 to 16 s each on 16 vCPUs (AMD EPYC).", "r²SCAN+rVV10 relaxation of a slab in our DFT code, 5 runs (60 to 195 atoms): 79 to 1,378 s each on 16 vCPUs (AMD EPYC, Intel Xeon).", "r²SCAN+rVV10 single point of a slab in our DFT code, 5 runs (60 to 195 atoms): 40 to 240 s each on 16 vCPUs (AMD EPYC).", "HSE06 band edges of Sr₃BiN, at listed points and over the zone, in our DFT code (5 atoms): 8 s on 16 vCPUs (AMD EPYC).", "HSE06 band edges of Sr₃BiN over the zone, without and with spin–orbit coupling, each started from r²SCAN, in our DFT code (5 atoms): 65 s on 16 vCPUs (Intel Xeon).", "HSE06 band edges of SiO₂, at listed points and over the zone, in our DFT code (9 atoms): 8 s on 16 vCPUs (AMD EPYC)."]}